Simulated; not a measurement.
{"formula": "SiTe2", "space_group": "P2_1/c", "property": "Seebeck coefficient against doping and temperature", "of": {"carriers": "electrons"}, "method": {"name": "Boltzmann equation at a constant relaxation time, on HSE06's bands with spin–orbit coupling, as our own script fitted them to its levels and r²SCAN's", "program": "The DFT code and BoltzTraP2 26.3.1", "known_error": "In our tests on 16 doped crystals with gaps under 1 eV in r²SCAN, it missed 66 measured coefficients by 20 μV/K in the median, and nine in ten by under 70. Our checks add no k-points between the lines that a note describes, so a value can occasionally be off by several times what they show, above all where many bands cross near an edge, as in a supercell."}, "notes": ["Each mass is that of one parabolic band with as many electrons and the same conductivity or Seebeck coefficient.", "The values without an axis are for grains of all orientations side by side. In so low a symmetry the axes are the conductivity's principal ones, which are found anew at each doping and temperature.", "While one sign of carrier conducts, the coefficient depends on how the relaxation time changes with energy, and not on its length. The second set of values has scattering in proportion to the density of states, which in doped crystals missed measurements by more, nearly always falling short, and sometimes had the wrong sign.", "The highest power factor is sought among the dopings of 10¹⁷ to 10²¹ per cm³ that give the coefficient the carriers' own sign, and leave the Fermi level within 0.5 eV of the gap.", "Doping only moves the Fermi level in the static crystal's bands, which is crude at 10²¹ per cm³. Phonon drag and polarons are left out, and whether the crystal can be so doped or so heated isn't calculated.", "The remaining notes are on the crystal's structure and ground state.", "Without spin–orbit coupling, a narrow gap in r²SCAN+rVV10 of a compound of Sb, Te, Hg or Tl can be too wide as well as too narrow.", "With spin–orbit coupling a gap in r²SCAN+rVV10 is usually too narrow, so it needn't be nearer the real one than the gap without."], "values": {"net_doping_per_cm3": [1e+18, 1e+19, 1e+20, 1e+21], "seebeck_coefficient_microvolt_per_K": {"300 K": [-457, -263, -99, -29], "600 K": [-550, -353, -170, -54], "900 K": [-605, -410, -221, -78]}, "seebeck_coefficient_with_scattering_by_density_of_states_microvolt_per_K": {"300 K": [-410, -217, -61, -9], "600 K": [-494, -298, -117, -15], "900 K": [-542, -348, -159, -26]}, "seebeck_coefficient_by_axis_microvolt_per_K": {"best conducting": {"300 K": [-458, -263, -101, -30], "600 K": [-552, -355, -172, -59], "900 K": [-609, -414, -225, -84]}, "second": {"300 K": [-454, -259, -92, -30], "600 K": [-539, -342, -157, -53], "900 K": [-612, -418, -228, -74]}, "third": {"300 K": [-461, -267, -104, -23], "600 K": [-558, -362, -179, -46], "900 K": [-588, -395, -205, -69]}}, "conductivity_over_relaxation_time_1e18_per_ohm_m_s": {"300 K": [0.059, 0.58, 5.4, 37], "600 K": [0.053, 0.53, 5.0, 36], "900 K": [0.048, 0.48, 4.6, 34]}, "conductivity_over_relaxation_time_by_axis_1e18_per_ohm_m_s": {"best conducting": {"300 K": [0.085, 0.84, 7.8, 56], "600 K": [0.077, 0.77, 7.3, 55], "900 K": [0.071, 0.7, 6.7, 52]}, "second": {"300 K": [0.05, 0.5, 4.4, 32], "600 K": [0.043, 0.43, 3.9, 30], "900 K": [0.037, 0.37, 3.6, 28]}, "third": {"300 K": [0.042, 0.41, 4.0, 22], "600 K": [0.039, 0.39, 3.8, 22], "900 K": [0.036, 0.36, 3.3, 21]}}, "undoped_seebeck_coefficient_microvolt_per_K": {"600 K": -154, "900 K": -168}, "undoped_seebeck_coefficient_with_scattering_by_density_of_states_microvolt_per_K": {"600 K": 106, "900 K": -89}, "undoped_seebeck_coefficient_by_axis_microvolt_per_K": {"best conducting": {"600 K": -298, "900 K": -321}, "second": {"600 K": -59, "900 K": -42}, "third": {"600 K": -36, "900 K": -65}}, "undoped_conductivity_over_relaxation_time_1e18_per_ohm_m_s": {"600 K": 4.9e-05, "900 K": 0.0041}, "undoped_conductivity_over_relaxation_time_by_axis_1e18_per_ohm_m_s": {"best conducting": {"600 K": 6.2e-05, "900 K": 0.0052}, "second": {"600 K": 4.5e-05, "900 K": 0.0035}, "third": {"600 K": 3.9e-05, "900 K": 0.0034}}, "undoped_carriers_of_each_sign_per_cm3": {"600 K": 510000000000000.0, "900 K": 5.1e+16}, "fermi_level_above_the_conduction_band_bottom_eV": {"300 K": [-0.07, -0.01, 0.09, 0.37], "600 K": [-0.2, -0.08, 0.06, 0.36], "900 K": [-0.36, -0.18, 0.02, 0.34]}, "conductivity_mass_in_electron_masses": {"300 K": [0.48, 0.48, 0.52, 0.77], "600 K": [0.53, 0.53, 0.56, 0.79], "900 K": [0.59, 0.59, 0.62, 0.84]}, "seebeck_mass_in_electron_masses": {"300 K": [0.76, 0.76, 0.77, 0.95], "600 K": [0.78, 0.78, 0.79, 0.92], "900 K": [0.81, 0.81, 0.83, 0.9]}, "highest_power_factor_over_relaxation_time_1e10_W_per_m_K2_s": {"300 K": 5.6, "600 K": 15, "900 K": 26}, "doping_at_that_power_factor_per_cm3": {"300 K": 5e+19, "600 K": 2e+20, "900 K": 3e+20}, "seebeck_coefficient_at_that_power_factor_microvolt_per_K": {"300 K": -136, "600 K": -139, "900 K": -143}, "gap_of_these_bands_eV": 1.17}, "structure": {"cell": {"a": 6.697, "b": 9.222, "c": 6.615, "beta": 98.33}, "sites": [["Si", "4e", 0.1218, 0.1346, 0.1179], ["Te", "4e", 0.2521, 0.6063, 0.5048], ["Te", "4e", 0.2538, 0.132, 0.4941]], "relaxed_in": "r²SCAN+rVV10", "starting_structure": "a guess, made by putting other elements into another crystal's structure, and relaxing or resizing it with learned potentials"}, "ground_state": {"method": "r²SCAN+rVV10", "program": "dft", "energy_above_hull_meV_per_atom": 7, "magnetic_order": "none"}, "notes_on_the_results": {"notes": ["The bands are r²SCAN's, corrected by a fit to HSE06's own levels at 36 k-points. Near the edges the fit misses a point that is left out of it by about 2 meV, on average.", "The bands have a gap of 1.17 eV, against a gap of 0.81 eV in r²SCAN with spin–orbit coupling.", "Within 0.3 eV of their bottom, the conduction bands have minima at a point near k = (0.43, 0, −0.35) (2 valleys). Here k is in the reciprocal axes of the conventional cell. Valleys with a barrier of under 15 meV between them count as one. Where two bands cross, the interpolation can make the crossing look like a valley.", "The sums count the calculated bands' states within 1.2 eV of the band edges, with BoltzTraP2's limit on the Fermi function's argument (fd._FD_XMAX) set to 60. For the second set, our script finds the mean squared velocity at each energy in bins of 0.005 meV, on up to eight randomly shifted k-meshes.", "BoltzTraP2 interpolated the bands from 1,402 k-points that symmetry leaves distinct, and misses further points near the edges by about 1 meV. The crystal's lattice planes lie up to 9.2 Å apart, so each k-point near a band edge was put on a line of 16 across the zone, at right angles to those planes. As a check, the sums were repeated with lines of half as many, and with a Fourier series that is smoother from one line to the next, each time with other random shifts. That changes the given tables of Seebeck coefficients and conductivities by 5% or less, with a coefficient's size taken as at least 86 μV/K and at most 500.", "The undoped values hang on the gap, and the coefficient above all on the assumption that electrons and holes have the same relaxation time. At 600 K the two sets disagree even in its sign, so the bands alone don't settle it. At 600 and 900 K they hold only for a perfect crystal, since a real one's defects can outnumber so few carriers. At 300 K so few carriers cross the gap that they aren't given.", "The remaining notes are on the crystal's structure and ground state.", "The crystal lies 7 meV per atom above another structure of this formula, one built by analogy with a form of SiS₂, in space group P2_1/c too, whose strongest bonds, judged by their lengths, form a three-dimensional network."]}, "run_times": {"this_property": ["r²SCAN single point, 2 runs (12 atoms): 13 s (24 k-points) and 27 s (96 k-points) on 4 vCPUs (AMD EPYC).", "r²SCAN single point with band energies, 2 runs (12 atoms, 24 k-points): 7 s (bands at 41 k-points) and 12 s (bands at 47 k-points) on 16 vCPUs (AMD EPYC).", "r²SCAN single point with band energies (12 atoms, 24 k-points, bands at 34 k-points): 22 s on 4 vCPUs (AMD EPYC).", "r²SCAN+SOC single point with band energies, 9 runs (12 atoms, 24 k-points): from 12 s (bands at 6 k-points) to 42 s (bands at 75 k-points) on 16 vCPUs (AMD EPYC), summing to 3.7 min.", "Gaussian-process model of a hybrid's correction to the bands, 3 runs: 1 to 2 s each on 4 vCPUs (Intel Xeon), summing to 5 s.", "HSE06+SOC single point with band energies, 2 runs (12 atoms, 8 k-points, light settings): 2.4 min (bands at 18 k-points) and 2.6 min (bands at 12 k-points) on 16 vCPUs.", "r²SCAN+SOC single point with band energies, 11 runs (12 atoms, 24 k-points): from 1.7 min (bands at 101 k-points) to 4.4 min (bands at 100 k-points) on 16 vCPUs (Intel Xeon), summing to 34 min.", "BoltzTraP2, band interpolation and Boltzmann transport, 3 runs (12 atoms, 10 bands): from 46 s (751 irreducible k-points) to 59 s (1,402 irreducible k-points) on 4 vCPUs (AMD EPYC), summing to 2.5 min.", "BoltzTraP2, band interpolation and search for valleys (12 atoms, 10 bands, 299 irreducible k-points): 12 s on 4 vCPUs (AMD EPYC).", "Together these used 12 vCPU-hours."]}}